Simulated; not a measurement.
{"material": "Imma MgB₇(011) on F-43m SiC(110)", "family": "junctions of semiconductors and insulators", "design": {"substrate": "SiC", "film": "MgB7", "fit": 1}, "method": "One abrupt interface between two stoichiometric slabs in vacuum, at 0 K, with the film strained to the substrate. Indices are on the axes of each space group's standard setting. Each crystal was relaxed beforehand in r²SCAN+rVV10 in VASP. The learned potential PET-MAD ranked its faces and endings, and with D3 chose the arrangement, and but for magnetic metals and some other magnets set the film's thinning and inner displacements and each slab's far face, which DFT holds as they are. r²SCAN+rVV10 in our DFT code (PAW, 480 eV, dipole correction) relaxed up to 6 Å on each side of the interface, and the same atoms of each slab alone, for up to three pairs of endings. The values are those of the pair with the highest work of separation less the cost of its two cuts, which is the potential's less what the bare slabs gain in DFT. Band edges are those of the unstrained bulk crystals in HSE06, plus any spin–orbit shift from r²SCAN in VASP, lined up by the atoms' potentials in each slab's middle, and followed to the interface along any field there.", "check_against_measurements": {"summary": "The valence offsets were compared with published measurements on 103 pairs, whatever face was measured, and the conduction offsets on 40, many of them derived from measured gaps. They were 0.91 and 0.93 eV off (root mean square). Half of the valence offsets were within 0.38 eV, but 19 missed by over 1 eV, and the worst by 3.9 eV. Sorted afterwards, those with a face that is said to be made neutral by a partly filled plane, or with a warning of a field, did no better than predicting no change, and those with a gap of over 6 eV were about 1.2 eV off. The work and the dipole are unchecked. About a fifth of the library was added after this comparison: most of its magnets, ordered alloys and semimetals, every crystal of over 24 atoms, and those with Pr, Nd or a noble gas.", "properties": {"valence offset": {"bar": "missed, with a mean error in a change of 0.92 eV, against a bar of 0.35 and 1.76 for predicting no change", "least_change_taken_as_resolved": "0.95 eV"}, "conduction offset": {"bar": "missed, with a mean error in a change of 0.70 eV, against a bar of 0.35 and 1.42 for predicting no change", "least_change_taken_as_resolved": "0.95 eV"}}}, "known_limit": "Our DFT code often warns that a k-mesh, which is shifted off Γ, lacks the crystal's symmetry. For 107 bulk crystals with that warning, the HSE06 gaps were within 0.1 eV of VASP's. Its effect on the slabs is untested.", "warnings": ["Only those faces of MgB₇ that have small cells were tried, so it may have one of lower energy.", "Nothing tests how far the two crystals would react in time, or whether this interface could be grown. Other faces, endings or oxygen contents can give very different values."], "caution": "Some of these results are doubtful; see the notes after them.", "substrate": {"formula": "SiC", "space_group": "F-43m", "lattice_lengths_A": [4.35, 4.35, 4.35], "face": "(110)", "cells_in_the_ending": 1, "outer_planes_before_relaxing": "SiC, SiC at 1.5 Å", "on_the_relaxed_bare_face": "each element's outermost atom lies at a depth of 0.0 Å for C and 0.2 Å for Si", "hse06_gap_eV": 2.22, "r2scan_rvv10_gap_without_spin_orbit_coupling_eV": 1.68, "spin_orbit_coupling_included": false, "bare_ionisation_energy_eV": 6.72, "bare_electron_affinity_eV": 4.49}, "film": {"formula": "MgB7", "space_group": "Imma", "lattice_lengths_A": [5.954, 10.416, 8.092], "face": "(011)", "cells_in_the_ending": 1, "outer_planes_before_relaxing": "MgB₅, B₄ at 1.1 Å, B at 1.3 Å, B at 2.0 Å", "on_the_relaxed_bare_face": "each element's outermost atom lies at a depth of 0.0 Å for B and 0.1 Å for Mg", "note": "The lattice lengths are the unstrained crystal's, and the bare levels the strained film's.", "hse06_gap_eV": 2.15, "r2scan_rvv10_gap_without_spin_orbit_coupling_eV": 1.67, "spin_orbit_coupling_included": false, "bare_ionisation_energy_eV": 6.02, "bare_electron_affinity_eV": 3.87}, "fit": "2 cells of MgB₇(011) on 6 of SiC(110), with [100] along [1-10], in 80.3 Å² and 336 atoms; the film is strained by +3.3% and −1.1% in the plane and −0.3% along its normal", "values": {"valence_offset_eV": 1.0, "conduction_offset_eV": 0.93, "work_of_separation_J_per_m2": 2.93, "shortest_distance_across_A": 1.65, "interface_dipole_eV": 0.3, "alignment": "staggered (type II), with the lower conduction edge in SiC and the higher valence edge in MgB₇"}, "standard_errors": {"valence_offset_eV": 0.05, "conduction_offset_eV": 0.05, "interface_dipole_eV": 0.05}, "definitions": {"valence_offset_eV": "The film's valence edge less the substrate's.", "conduction_offset_eV": "The film's conduction edge less the substrate's.", "work_of_separation_J_per_m2": "The energy to part the interface into two relaxed slabs, with the film still strained.", "shortest_distance_across_A": "The shortest distance between an atom of the substrate and one of the film.", "interface_dipole_eV": "How far joining raises the film's levels against the substrate's, from where a common vacuum level puts them.", "standard_errors": "Rough allowances for tied endings, a field in a slab, charge in r²SCAN's bands or a semimetal's gap on the k-mesh. They aren't statistical, and leave out the method's own error."}, "search": ["the learned potential PET-MAD, with D3's dispersion, relaxed 32 placings, and has a work of separation of 2.85 J/m² for this one", "SiC ends, before relaxing and in one cell of its face, in SiC, SiC at 1.5 Å", "MgB₇ ends, before relaxing and in one cell of its face, in MgB₅, B₄ at 1.1 Å, B at 1.3 Å, B at 2.0 Å"], "other_endings": [], "bonding": "shortest distance across 1.65 Å (B–C, the film's atom first); contacts within 1.17 times their covalent radii and 0.7 Å of both atoms' shortest: B–C 7.5 per nm² at 1.65–1.79 Å, B–Si 7.5 per nm² at 2.01–2.15 Å, Mg–C 1.2 per nm² at 2.13 Å, Mg–Si 1.2 per nm² at 2.45 Å", "structure": {"cell_A": [[6.152, 0.0, 0.0], [0.0, 13.051, 0.0], [0.0, 0.0, 50.4]], "symbols": "Si C Si C Si C Si C Si C Si C Si C Si C Si C Si C Si C Si C Si C Si C Si C Si C Si C Si C Si C Si C Si C Si C Si C Si C Si C Si C Si C Si C Si C Si C Si C Si C Si C Si C Si C Si C Si C Si C Si C Si C Si C Si C Si C Si C Si C Si C Si C Si C Si C Si C Si C Si C Si C Si C Si C Si C Si C Si C Si C Si C Si C Si C Si C Si C Si C Si C Si C Si C Si C Si C Si C Si C B B Mg B B B B B B B B B B B B Mg Mg B B B B B B B B B B B B Mg B B B B Mg B B B B B B B B B B B B Mg Mg B B B B B B B B B B B B Mg B B B B Mg B B B B B B B B B B B B Mg Mg B B B B B B B B B B B B Mg B B B B Mg B B B B B B B B B B B B Mg Mg B B B B B B B B B B B B Mg B B B B Mg B B B B B B B B B B B B Mg Mg B B B B B B B B B B B B Mg B B B B Mg B B B B B B B B B B B B Mg Mg B B B B B B B B B B B B Mg B B", "substrate_atoms": 144, "positions_from_the_learned_potential_A": [[1.53, 1.95, 7.4], [6.15, 1.13, 7.16], [6.15, 0.0, 8.63], [1.54, 3.29, 8.67], [1.54, 2.17, 10.24], [6.15, 1.08, 10.21], [6.15, 0.0, 11.75], [1.54, 3.27, 11.76], [1.54, 2.18, 13.29], [0.0, 1.09, 13.29], [0.0, 0.0, 14.83], [1.54, 3.26, 14.83], [1.54, 2.18, 16.37], [0.0, 1.09, 16.37], [0.0, 0.0, 17.9], [1.54, 3.26, 17.9], [1.54, 2.18, 19.43], [6.15, 1.09, 19.44], [6.14, 0.0, 20.96], [1.53, 3.29, 20.97], [1.5, 2.18, 22.48], [6.1, 1.13, 22.49], [5.98, 13.02, 23.93], [1.64, 3.18, 24.08], [1.53, 6.3, 7.4], [6.15, 5.48, 7.16], [6.15, 4.35, 8.63], [1.54, 7.64, 8.67], [1.54, 6.52, 10.24], [6.15, 5.43, 10.21], [6.15, 4.35, 11.75], [1.54, 7.62, 11.76], [1.54, 6.53, 13.29], [0.0, 5.44, 13.29], [0.0, 4.35, 14.83], [1.54, 7.61, 14.83], [1.54, 6.53, 16.37], [0.0, 5.44, 16.37], [0.0, 4.35, 17.9], [1.54, 7.61, 17.9], [1.54, 6.53, 19.43], [6.15, 5.45, 19.45], [0.01, 4.36, 20.98], [1.55, 7.61, 21.0], [1.58, 6.5, 22.52], [0.07, 5.42, 22.57], [0.12, 4.4, 24.19], [1.72, 7.58, 24.1], [1.53, 10.65, 7.4], [6.15, 9.83, 7.16], [6.15, 8.7, 8.63], [1.54, 11.99, 8.67], [1.54, 10.87, 10.24], [6.15, 9.79, 10.21], [6.15, 8.7, 11.75], [1.54, 11.97, 11.76], [1.54, 10.88, 13.29], [0.0, 9.79, 13.29], [0.0, 8.7, 14.83], [1.54, 11.96, 14.83], [1.54, 10.88, 16.37], [0.0, 9.79, 16.37], [0.0, 8.7, 17.9], [1.54, 11.96, 17.9], [1.54, 10.87, 19.42], [6.15, 9.79, 19.43], [6.14, 8.69, 20.92], [1.53, 11.96, 20.93], [1.49, 10.87, 22.44], [6.11, 9.8, 22.44], [0.16, 8.64, 23.78], [1.26, 11.89, 23.87], [4.61, 1.95, 7.4], [3.07, 1.13, 7.16], [3.08, 0.0, 8.63], [4.61, 3.29, 8.67], [4.61, 2.17, 10.24], [3.07, 1.08, 10.21], [3.08, 0.0, 11.75], [4.61, 3.27, 11.76], [4.61, 2.18, 13.29], [3.08, 1.09, 13.29], [3.08, 0.0, 14.83], [4.61, 3.26, 14.83], [4.61, 2.18, 16.37], [3.08, 1.09, 16.37], [3.08, 0.0, 17.9], [4.61, 3.26, 17.9], [4.61, 2.18, 19.43], [3.08, 1.09, 19.44], [3.07, 0.0, 20.96], [4.61, 3.28, 20.98], [4.58, 2.17, 22.51], [3.01, 1.11, 22.49], [2.75, 12.95, 23.9], [4.68, 3.25, 24.13], [4.61, 6.3, 7.4], [3.07, 5.48, 7.16], [3.08, 4.35, 8.63], [4.61, 7.64, 8.67], [4.61, 6.52, 10.24], [3.07, 5.43, 10.21], [3.08, 4.35, 11.75], [4.61, 7.62, 11.76], [4.61, 6.53, 13.29], [3.08, 5.44, 13.29], [3.08, 4.35, 14.83], [4.61, 7.61, 14.83], [4.61, 6.53, 16.37], [3.08, 5.44, 16.37], [3.08, 4.35, 17.9], [4.61, 7.61, 17.9], [4.62, 6.52, 19.43], [3.07, 5.45, 19.43], [3.08, 4.35, 20.92], [4.63, 7.59, 21.01], [4.71, 6.51, 22.55], [3.14, 5.47, 22.5], [3.13, 4.18, 23.75], [4.78, 7.63, 24.18], [4.61, 10.65, 7.4], [3.07, 9.83, 7.16], [3.08, 8.7, 8.63], [4.61, 11.99, 8.67], [4.61, 10.87, 10.24], [3.07, 9.79, 10.21], [3.08, 8.7, 11.75], [4.61, 11.97, 11.76], [4.61, 10.88, 13.29], [3.08, 9.79, 13.29], [3.08, 8.7, 14.83], [4.61, 11.96, 14.83], [4.61, 10.88, 16.37], [3.08, 9.79, 16.37], [3.08, 8.7, 17.9], [4.61, 11.96, 17.9], [4.61, 10.88, 19.45], [3.08, 9.78, 19.46], [3.09, 8.69, 20.99], [4.6, 11.96, 21.03], [4.56, 10.92, 22.62], [3.07, 9.79, 22.56], [3.21, 8.66, 24.02], [4.38, 12.08, 24.15], [1.3, 7.57, 43.24], [5.71, 7.57, 43.24], [0.44, 5.36, 43.14], [5.15, 9.33, 43.19], [1.86, 9.33, 43.19], [3.51, 3.81, 42.97], [3.51, 9.53, 42.6], [0.43, 8.75, 42.35], [4.44, 6.78, 42.3], [2.58, 6.78, 42.3], [3.51, 5.25, 42.06], [3.51, 8.05, 41.48], [4.99, 5.67, 41.03], [2.02, 5.67, 41.03], [0.43, 4.86, 40.95], [1.96, 3.28, 40.9], [5.05, 3.28, 40.89], [0.43, 8.25, 40.58], [2.01, 7.38, 40.63], [5.01, 7.38, 40.63], [3.5, 4.96, 40.21], [3.51, 7.78, 39.64], [2.56, 6.24, 39.37], [4.45, 6.24, 39.37], [0.43, 4.25, 39.3], [3.5, 3.39, 39.31], [3.51, 9.12, 38.56], [1.94, 3.64, 38.44], [5.07, 3.64, 38.44], [0.42, 7.82, 38.36], [5.63, 5.38, 38.29], [1.38, 5.38, 38.29], [4.46, 9.25, 37.01], [2.55, 9.25, 37.02], [3.5, 6.81, 36.95], [5.07, 4.47, 36.87], [1.94, 4.47, 36.87], [0.43, 5.52, 36.75], [3.51, 4.7, 36.01], [0.43, 3.85, 36.0], [1.38, 8.4, 35.92], [5.63, 8.4, 35.92], [0.43, 6.87, 35.68], [0.43, 9.67, 35.07], [1.94, 7.26, 34.68], [5.07, 7.27, 34.68], [3.51, 6.39, 34.66], [5.04, 4.86, 34.47], [1.97, 4.86, 34.46], [0.43, 3.33, 34.28], [5.08, 8.98, 34.26], [1.94, 8.98, 34.26], [0.43, 6.58, 33.86], [0.43, 9.37, 33.25], [5.63, 7.85, 33.02], [1.38, 7.85, 33.02], [3.51, 5.87, 32.94], [0.43, 5.01, 32.92], [3.51, 4.2, 32.18], [5.02, 5.25, 32.06], [1.99, 5.25, 32.06], [3.49, 9.44, 31.98], [2.55, 6.99, 31.92], [4.46, 7.0, 31.92], [4.46, 4.34, 30.64], [2.55, 4.34, 30.64], [0.42, 8.42, 30.57], [1.99, 6.08, 30.5], [5.02, 6.09, 30.5], [3.5, 7.13, 30.38], [0.41, 6.31, 29.64], [3.5, 5.49, 29.65], [1.39, 3.48, 29.62], [5.64, 3.48, 29.62], [3.48, 8.47, 29.27], [0.42, 4.76, 28.78], [4.97, 8.84, 28.28], [1.98, 8.84, 28.26], [0.39, 7.97, 28.24], [1.9, 6.44, 28.03], [5.02, 6.44, 28.04], [3.48, 4.96, 28.02], [5.09, 4.06, 28.0], [1.91, 4.07, 27.99], [3.45, 8.15, 27.44], [0.4, 4.46, 27.0], [2.58, 9.4, 26.54], [4.42, 9.41, 26.62], [0.32, 7.33, 26.47], [3.41, 6.53, 26.46], [0.3, 5.67, 25.78], [1.78, 6.68, 25.54], [4.95, 6.71, 25.57], [3.53, 3.91, 26.23], [5.5, 8.52, 25.63], [1.3, 8.46, 25.55], [4.38, 1.05, 43.24], [2.64, 1.05, 43.24], [3.51, 11.88, 43.14], [2.08, 2.8, 43.19], [4.94, 2.81, 43.19], [0.43, 10.33, 42.97], [0.43, 3.0, 42.6], [3.51, 2.23, 42.35], [1.36, 0.25, 42.3], [5.65, 0.25, 42.3], [0.43, 11.78, 42.06], [0.43, 1.52, 41.48], [1.92, 12.19, 41.03], [5.09, 12.19, 41.03], [3.51, 11.39, 40.95], [5.03, 9.8, 40.9], [1.98, 9.8, 40.89], [3.51, 1.72, 40.58], [5.08, 0.86, 40.63], [1.93, 0.86, 40.63], [0.43, 11.49, 40.21], [0.43, 1.25, 39.64], [5.64, 12.77, 39.37], [1.37, 12.77, 39.37], [3.51, 10.77, 39.3], [0.43, 9.92, 39.31], [0.43, 2.59, 38.56], [5.02, 10.16, 38.44], [1.99, 10.16, 38.44], [3.49, 1.3, 38.36], [2.55, 11.91, 38.29], [4.46, 11.91, 38.29], [1.38, 2.73, 37.01], [5.63, 2.73, 37.02], [0.42, 0.28, 36.95], [1.99, 11.0, 36.87], [5.02, 11.0, 36.87], [3.5, 12.05, 36.75], [0.43, 11.23, 36.01], [3.5, 10.38, 36.0], [4.45, 1.87, 35.92], [2.56, 1.88, 35.92], [3.5, 0.35, 35.68], [3.51, 3.14, 35.07], [5.01, 0.74, 34.68], [2.0, 0.74, 34.68], [0.43, 12.91, 34.66], [1.97, 11.39, 34.47], [5.04, 11.39, 34.46], [3.51, 9.86, 34.28], [2.0, 2.46, 34.26], [5.01, 2.46, 34.26], [3.5, 0.05, 33.86], [3.51, 2.84, 33.25], [2.55, 1.32, 33.02], [4.45, 1.32, 33.02], [0.43, 12.39, 32.94], [3.51, 11.54, 32.92], [0.43, 10.73, 32.18], [1.94, 11.77, 32.06], [5.07, 11.77, 32.06], [0.42, 2.91, 31.98], [5.63, 0.47, 31.92], [1.38, 0.47, 31.92], [1.38, 10.87, 30.64], [5.63, 10.86, 30.64], [3.5, 1.9, 30.57], [5.07, 12.61, 30.5], [1.94, 12.61, 30.5], [0.43, 0.61, 30.38], [3.53, 12.8, 29.63], [0.44, 12.0, 29.61], [4.45, 10.0, 29.51], [2.54, 10.0, 29.51], [0.45, 1.96, 29.38], [3.51, 11.26, 28.66], [1.96, 2.35, 28.37], [5.11, 2.34, 28.39], [3.56, 1.52, 28.27], [5.05, 12.97, 28.03], [2.08, 12.98, 28.04], [0.46, 11.46, 27.88], [2.01, 10.57, 27.83], [5.01, 10.57, 27.84], [0.45, 1.65, 27.6], [3.52, 11.01, 26.83], [5.7, 2.92, 26.78], [1.32, 2.95, 26.8], [3.69, 1.11, 26.42], [0.58, 0.16, 26.57], [3.68, 12.41, 25.76], [5.26, 0.63, 25.75], [2.18, 0.55, 25.71], [0.73, 10.93, 25.7], [1.92, 2.22, 25.38], [4.83, 2.24, 25.44]], "relaxed_positions_A": [[1.53, 1.95, 7.4], [6.15, 1.13, 7.16], [6.15, 0.0, 8.63], [1.54, 3.29, 8.67], [1.54, 2.17, 10.24], [6.15, 1.08, 10.21], [6.15, 0.0, 11.75], [1.54, 3.27, 11.76], [1.54, 2.18, 13.29], [0.0, 1.09, 13.29], [0.0, 0.0, 14.83], [1.54, 3.26, 14.83], [1.54, 2.18, 16.37], [0.0, 1.09, 16.37], [0.0, 0.0, 17.9], [1.54, 3.26, 17.9], [1.54, 2.18, 19.44], [6.15, 1.09, 19.45], [6.14, 0.0, 20.99], [1.54, 3.29, 20.98], [1.51, 2.19, 22.51], [6.1, 1.12, 22.51], [5.98, 13.04, 23.99], [1.64, 3.17, 24.09], [1.53, 6.3, 7.4], [6.15, 5.48, 7.16], [6.15, 4.35, 8.63], [1.54, 7.64, 8.67], [1.54, 6.52, 10.24], [6.15, 5.43, 10.21], [6.15, 4.35, 11.75], [1.54, 7.62, 11.76], [1.54, 6.53, 13.29], [0.0, 5.44, 13.29], [0.0, 4.35, 14.83], [1.54, 7.61, 14.83], [1.54, 6.53, 16.37], [0.0, 5.44, 16.37], [0.0, 4.35, 17.9], [1.54, 7.61, 17.9], [1.54, 6.53, 19.44], [6.15, 5.44, 19.45], [0.01, 4.36, 21.0], [1.54, 7.62, 21.01], [1.59, 6.51, 22.53], [0.07, 5.43, 22.58], [0.12, 4.37, 24.2], [1.72, 7.6, 24.15], [1.53, 10.65, 7.4], [6.15, 9.83, 7.16], [6.15, 8.7, 8.63], [1.54, 11.99, 8.67], [1.54, 10.87, 10.24], [6.15, 9.79, 10.21], [6.15, 8.7, 11.75], [1.54, 11.97, 11.76], [1.54, 10.88, 13.29], [0.0, 9.79, 13.29], [0.0, 8.7, 14.83], [1.54, 11.96, 14.83], [1.54, 10.88, 16.37], [0.0, 9.79, 16.37], [0.0, 8.7, 17.9], [1.54, 11.96, 17.9], [1.54, 10.88, 19.42], [6.15, 9.79, 19.43], [6.14, 8.69, 20.94], [1.54, 11.96, 20.93], [1.47, 10.87, 22.45], [6.11, 9.79, 22.46], [0.15, 8.66, 23.85], [1.24, 11.9, 23.86], [4.61, 1.95, 7.4], [3.07, 1.13, 7.16], [3.08, 0.0, 8.63], [4.61, 3.29, 8.67], [4.61, 2.17, 10.24], [3.07, 1.08, 10.21], [3.08, 0.0, 11.75], [4.61, 3.27, 11.76], [4.61, 2.18, 13.29], [3.08, 1.09, 13.29], [3.08, 0.0, 14.83], [4.61, 3.26, 14.83], [4.61, 2.18, 16.37], [3.08, 1.09, 16.37], [3.08, 0.0, 17.9], [4.61, 3.26, 17.9], [4.62, 2.18, 19.45], [3.08, 1.09, 19.44], [3.07, 0.01, 20.98], [4.61, 3.28, 20.99], [4.58, 2.19, 22.55], [3.02, 1.11, 22.5], [2.73, 12.97, 23.93], [4.71, 3.23, 24.13], [4.61, 6.3, 7.4], [3.07, 5.48, 7.16], [3.08, 4.35, 8.63], [4.61, 7.64, 8.67], [4.61, 6.52, 10.24], [3.07, 5.43, 10.21], [3.08, 4.35, 11.75], [4.61, 7.62, 11.76], [4.61, 6.53, 13.29], [3.08, 5.44, 13.29], [3.08, 4.35, 14.83], [4.61, 7.61, 14.83], [4.61, 6.53, 16.37], [3.08, 5.44, 16.37], [3.08, 4.35, 17.9], [4.61, 7.61, 17.9], [4.62, 6.52, 19.44], [3.07, 5.45, 19.43], [3.09, 4.36, 20.95], [4.63, 7.6, 21.0], [4.7, 6.51, 22.54], [3.14, 5.47, 22.49], [3.13, 4.23, 23.84], [4.79, 7.62, 24.19], [4.61, 10.65, 7.4], [3.07, 9.83, 7.16], [3.08, 8.7, 8.63], [4.61, 11.99, 8.67], [4.61, 10.87, 10.24], [3.07, 9.79, 10.21], [3.08, 8.7, 11.75], [4.61, 11.97, 11.76], [4.61, 10.88, 13.29], [3.08, 9.79, 13.29], [3.08, 8.7, 14.83], [4.61, 11.96, 14.83], [4.61, 10.88, 16.37], [3.08, 9.79, 16.37], [3.08, 8.7, 17.9], [4.61, 11.96, 17.9], [4.61, 10.88, 19.47], [3.08, 9.78, 19.45], [3.09, 8.69, 20.98], [4.61, 11.97, 21.04], [4.56, 10.93, 22.64], [3.06, 9.8, 22.53], [3.23, 8.61, 23.91], [4.36, 12.08, 24.17], [1.28, 7.5, 43.33], [5.69, 7.5, 43.33], [0.41, 5.29, 43.24], [5.13, 9.26, 43.29], [1.83, 9.26, 43.29], [3.48, 3.74, 43.07], [3.48, 9.46, 42.69], [0.41, 8.68, 42.44], [4.41, 6.71, 42.39], [2.55, 6.71, 42.39], [3.48, 5.18, 42.15], [3.48, 7.98, 41.57], [4.97, 5.6, 41.12], [1.99, 5.6, 41.12], [0.4, 4.79, 41.04], [1.93, 3.21, 40.99], [5.03, 3.21, 40.99], [0.41, 8.18, 40.67], [1.98, 7.32, 40.73], [4.98, 7.31, 40.73], [3.48, 4.89, 40.31], [3.48, 7.71, 39.74], [2.54, 6.17, 39.47], [4.42, 6.17, 39.47], [0.41, 4.18, 39.4], [3.48, 3.32, 39.4], [3.48, 9.05, 38.65], [1.92, 3.57, 38.53], [5.05, 3.57, 38.53], [0.39, 7.75, 38.45], [5.61, 5.31, 38.39], [1.36, 5.31, 38.38], [4.43, 9.18, 37.11], [2.53, 9.18, 37.11], [3.47, 6.74, 37.04], [5.05, 4.4, 36.96], [1.92, 4.4, 36.96], [0.4, 5.45, 36.84], [3.48, 4.64, 36.1], [0.4, 3.78, 36.09], [1.35, 8.33, 36.01], [5.61, 8.33, 36.01], [0.4, 6.81, 35.77], [0.41, 9.6, 35.17], [1.91, 7.19, 34.77], [5.05, 7.2, 34.77], [3.48, 6.32, 34.75], [5.02, 4.79, 34.56], [1.94, 4.79, 34.56], [0.41, 3.26, 34.37], [5.05, 8.91, 34.35], [1.91, 8.91, 34.35], [0.4, 6.51, 33.95], [0.41, 9.3, 33.35], [5.61, 7.78, 33.11], [1.35, 7.78, 33.11], [3.48, 5.8, 33.03], [0.4, 4.94, 33.02], [3.48, 4.13, 32.28], [4.99, 5.18, 32.16], [1.97, 5.18, 32.16], [3.47, 9.37, 32.08], [2.53, 6.92, 32.01], [4.43, 6.93, 32.01], [4.43, 4.27, 30.73], [2.53, 4.27, 30.74], [0.39, 8.35, 30.67], [1.97, 6.02, 30.59], [4.99, 6.02, 30.59], [3.48, 7.06, 30.47], [0.39, 6.23, 29.73], [3.48, 5.42, 29.75], [1.36, 3.41, 29.68], [5.62, 3.41, 29.69], [3.46, 8.41, 29.37], [0.4, 4.71, 28.85], [4.96, 8.79, 28.35], [1.95, 8.79, 28.35], [0.37, 7.92, 28.3], [1.9, 6.38, 28.1], [4.99, 6.37, 28.09], [3.46, 4.85, 28.14], [5.07, 4.0, 28.06], [1.89, 4.01, 28.05], [3.44, 8.09, 27.53], [0.38, 4.42, 27.06], [2.54, 9.35, 26.68], [4.39, 9.37, 26.71], [0.32, 7.29, 26.52], [3.4, 6.56, 26.49], [0.3, 5.65, 25.81], [1.79, 6.65, 25.58], [4.93, 6.71, 25.61], [3.5, 4.0, 26.25], [5.52, 8.52, 25.72], [1.27, 8.46, 25.63], [4.36, 0.98, 43.33], [2.61, 0.98, 43.33], [3.49, 11.81, 43.24], [2.05, 2.73, 43.29], [4.91, 2.74, 43.29], [0.41, 10.26, 43.07], [0.41, 2.93, 42.69], [3.48, 2.16, 42.44], [1.34, 0.18, 42.39], [5.63, 0.18, 42.39], [0.41, 11.71, 42.15], [0.41, 1.45, 41.57], [1.89, 12.12, 41.12], [5.07, 12.12, 41.12], [3.48, 11.32, 41.04], [5.01, 9.73, 40.99], [1.95, 9.74, 40.99], [3.48, 1.65, 40.67], [5.06, 0.79, 40.73], [1.91, 0.79, 40.73], [0.4, 11.42, 40.31], [0.41, 1.18, 39.74], [5.62, 12.7, 39.47], [1.35, 12.7, 39.47], [3.48, 10.7, 39.4], [0.4, 9.85, 39.4], [0.41, 2.52, 38.65], [4.99, 10.09, 38.53], [1.97, 10.09, 38.53], [3.47, 1.23, 38.45], [2.53, 11.84, 38.39], [4.43, 11.84, 38.38], [1.36, 2.66, 37.11], [5.61, 2.66, 37.11], [0.39, 0.21, 37.04], [1.97, 10.93, 36.96], [4.99, 10.93, 36.96], [3.48, 11.98, 36.84], [0.41, 11.16, 36.1], [3.48, 10.31, 36.09], [4.43, 1.8, 36.01], [2.53, 1.81, 36.01], [3.48, 0.28, 35.77], [3.48, 3.07, 35.17], [4.99, 0.67, 34.77], [1.97, 0.67, 34.77], [0.4, 12.84, 34.75], [1.94, 11.32, 34.56], [5.02, 11.32, 34.56], [3.48, 9.79, 34.37], [1.98, 2.39, 34.35], [4.99, 2.39, 34.35], [3.48, -0.02, 33.95], [3.48, 2.77, 33.35], [2.53, 1.25, 33.11], [4.43, 1.25, 33.11], [0.41, 12.32, 33.03], [3.48, 11.47, 33.02], [0.41, 10.66, 32.28], [1.92, 11.7, 32.16], [5.05, 11.71, 32.16], [0.39, 2.84, 32.08], [5.61, 0.4, 32.01], [1.36, 0.4, 32.01], [1.36, 10.8, 30.73], [5.61, 10.8, 30.74], [3.47, 1.83, 30.67], [5.05, 12.54, 30.59], [1.92, 12.54, 30.59], [0.4, 0.54, 30.47], [3.49, 12.71, 29.73], [0.41, 11.93, 29.7], [4.42, 9.94, 29.6], [2.52, 9.94, 29.6], [0.41, 1.89, 29.44], [3.48, 11.21, 28.75], [1.92, 2.29, 28.42], [5.09, 2.29, 28.44], [3.53, 1.5, 28.3], [5.01, 12.92, 28.1], [2.03, 12.95, 28.13], [0.42, 11.4, 27.98], [1.98, 10.53, 27.95], [4.98, 10.52, 27.92], [0.42, 1.62, 27.63], [3.5, 10.95, 26.91], [5.68, 2.89, 26.82], [1.29, 2.9, 26.83], [3.62, 1.11, 26.47], [0.53, 0.12, 26.6], [3.63, 12.36, 25.79], [5.21, 0.59, 25.82], [2.16, 0.49, 25.76], [0.97, 11.02, 25.79], [1.96, 2.22, 25.41], [4.78, 2.26, 25.47]], "largest_force_eV_per_A": 0.071}, "notes_on_the_results": {"warnings": ["The slab of SiC carries a field, by which its levels are put 0.23 eV lower at the interface than in its middle. The values are less sure for that.", "The slab of MgB₇ carries a field, by which its levels are put 0.26 eV lower at the interface than in its middle. The values are less sure for that.", "Alone, the slab of MgB₇ has states deep in its gap, as a face that isn't fully reconstructed does. Its bare levels, the dipole and the work may therefore be far from a real surface's, and so may the line-up where the crystals hardly bond.", "The joined cell has next to no gap in r²SCAN, so the offsets depend on how the states there are filled."]}, "run_times": ["structure search with the learned potential PET-MAD and D3 (336 atoms): 1,311 s on 16 vCPUs (AMD EPYC).", "r²SCAN+rVV10 potentials and edges of a bulk crystal in our DFT code, 2 runs (2 to 32 atoms): 6 to 11 s each on 16 vCPUs (Intel Xeon).", "HSE06 band edges of a bulk crystal in our DFT code, 2 runs (2 to 32 atoms): 8 to 22 s each on 16 vCPUs (Intel Xeon).", "r²SCAN+rVV10 relaxation of a slab in our DFT code, 3 runs (144 to 336 atoms): 115 to 1,888 s each on 16 vCPUs (AMD EPYC, Intel Xeon).", "r²SCAN+rVV10 single point of a slab in our DFT code, 3 runs (144 to 336 atoms): 56 to 237 s each on 16 vCPUs (AMD EPYC)."]}